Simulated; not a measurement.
{"formula": "Ba12Zn6Al", "space_group": "Im-3", "property": "Bader charges", "method": {"name": "r²SCAN, with Bader's analysis of the density", "program": "our DFT code", "known_error": "In our tests on over 100 crystals, our DFT code's and VASP's mean charges of an element differed by 0.01 e in the median, and by about 0.3 e at most, in perchlorates, where our DFT code's match a calculation with all the electrons."}, "notes": ["A Bader charge is not an oxidation state: in a salt it's usually smaller, and in an alloy it also counts how the atoms share the space.", "Our own script averages the atoms' charges, and gives any maximum of the density on a bond between two like atoms of a non-metal or metalloid to those atoms.", "The remaining notes are on the crystal's structure and ground state.", "r²SCAN can give a metal moments that are too large, or that the real one lacks, and can choose the wrong order."], "caution": "Some of these results are doubtful; see the notes after them.", "structure": {"cell": {"a": 11.725}, "sites": [["Ba", "24g", 0, 0.186, 0.2944], ["Zn", "12e", 0.1077, 0, 0.5], ["Al", "2a", 0, 0, 0]], "relaxed_in": "r²SCAN", "starting_structure": "a guess, made by putting other elements into a known structure and scaling its cell"}, "values": {"mean_charges_e": null}, "ground_state": {"method": "r²SCAN", "program": "our DFT code", "energy_above_hull_meV_per_atom": 57, "magnetic_order": "ferromagnetic", "kind_of_order_is_decided_in_this_method": false}, "notes_on_the_results": {"notes": ["A run for this analysis departs from the ground state's: a moment differs by 0.90 μB. So one of the two isn't converged, or they are in different states. For that reason its figures, which follow, don't count as the crystal's values.", "Bader charges, in e, as each element's mean: Ba +0.85, Zn −1.19 and Al −2.16.", "The density has maxima away from the nuclei, whose 0.93 electrons per formula unit belong to no atom.", "The atoms' regions have mean volumes, in Å³, of: Ba 39.5, Zn 40.0 and Al 70.0. They leave out 3% of the cell, where the density is under 0.001 electrons per bohr³ or belongs to no atom.", "The remaining notes are on the crystal's structure and ground state.", "The magnetic order is undecided, since the lowest states are too close to rank with confidence."]}, "run_times": {"this_property": ["Our DFT code, r²SCAN single point with Bader charges (19 atoms, 5×5×5 k-mesh, spin-polarised): 73 s on 16 vCPUs (Intel Xeon)."]}}